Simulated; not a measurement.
{"material": "P2₁/m TiS₃(001) on P4₂/nmc ZrO₂(001)", "family": "junctions of semiconductors and insulators", "design": {"substrate": "ZrO2 P4_2/nmc", "film": "TiS3", "fit": 1}, "method": "One abrupt interface between two stoichiometric slabs in vacuum, at 0 K, with the film strained to the substrate. Indices are on the axes of each space group's standard setting. Each crystal was relaxed beforehand in r²SCAN+rVV10 in VASP. The learned potential PET-MAD ranked its faces and endings, and with D3 chose the arrangement, and but for magnetic metals and some other magnets set the film's thinning and inner displacements and each slab's far face, which DFT holds as they are. r²SCAN+rVV10 in our DFT code (PAW, 480 eV, dipole correction) relaxed up to 6 Å on each side of the interface, and the same atoms of each slab alone, for up to three pairs of endings. The values are those of the pair with the highest work of separation less the cost of its two cuts, which is the potential's less what the bare slabs gain in DFT. Band edges are those of the unstrained bulk crystals in HSE06, plus any spin–orbit shift from r²SCAN in VASP, lined up by the atoms' potentials in each slab's middle, and followed to the interface along any field there.", "check_against_measurements": {"summary": "The valence offsets were compared with published measurements on 103 pairs, whatever face was measured, and the conduction offsets on 40, many of them derived from measured gaps. They were 0.91 and 0.93 eV off (root mean square). Half of the valence offsets were within 0.38 eV, but 19 missed by over 1 eV, and the worst by 3.9 eV. Sorted afterwards, those with a face that is said to be made neutral by a partly filled plane, or with a warning of a field, did no better than predicting no change, and those with a gap of over 6 eV were about 1.2 eV off. The work and the dipole are unchecked. About a fifth of the library was added after this comparison: most of its magnets, ordered alloys and semimetals, every crystal of over 24 atoms, and those with Pr, Nd or a noble gas.", "properties": {"valence offset": {"bar": "missed, with a mean error in a change of 0.92 eV, against a bar of 0.35 and 1.76 for predicting no change", "least_change_taken_as_resolved": "0.95 eV"}, "conduction offset": {"bar": "missed, with a mean error in a change of 0.70 eV, against a bar of 0.35 and 1.42 for predicting no change", "least_change_taken_as_resolved": "0.95 eV"}}}, "warnings": ["Nothing tests how far the two crystals would react in time, or whether this interface could be grown. Other faces, endings or oxygen contents can give very different values."], "substrate": {"formula": "ZrO2", "space_group": "P4_2/nmc", "lattice_lengths_A": [3.596, 3.596, 5.201], "face": "(001)", "cells_in_the_ending": 1, "outer_planes_before_relaxing": "O, Zr at 1.0 Å, O at 2.1 Å, O at 2.6 Å", "on_the_relaxed_bare_face": "each element's outermost atom lies at a depth of 0.0 Å for O and 0.9 Å for Zr", "hse06_gap_eV": 5.69, "r2scan_rvv10_gap_without_spin_orbit_coupling_eV": 4.58, "spin_orbit_coupling_included": true, "bare_ionisation_energy_eV": 8.9, "bare_electron_affinity_eV": 3.2}, "film": {"formula": "TiS3", "space_group": "P2_1/m", "lattice_lengths_A": [4.988, 3.403, 8.81], "face": "(001)", "cells_in_the_ending": 1, "outer_planes_before_relaxing": "S₂, Ti at 1.5 Å, S at 2.4 Å", "on_the_relaxed_bare_face": "each element's outermost atom lies at a depth of 0.0 Å for S and 1.5 Å for Ti", "note": "The lattice lengths are the unstrained crystal's, and the bare levels the strained film's.", "hse06_gap_eV": 1.09, "r2scan_rvv10_gap_without_spin_orbit_coupling_eV": 0.49, "spin_orbit_coupling_included": false, "bare_ionisation_energy_eV": 5.85, "bare_electron_affinity_eV": 4.77}, "fit": "3 cells of TiS₃(001) on 4 of ZrO₂(001), with [100] along [110], in 51.7 Å² and 156 atoms; the film is strained by +1.9% and −0.4% in the plane and +0.0% along its normal", "values": {"valence_offset_eV": 2.97, "conduction_offset_eV": -1.63, "work_of_separation_J_per_m2": 0.29, "shortest_distance_across_A": 3.08, "interface_dipole_eV": -0.07, "alignment": "straddling (type I), with the lower conduction edge in TiS₃ and the higher valence edge in TiS₃"}, "standard_errors": {}, "definitions": {"valence_offset_eV": "The film's valence edge less the substrate's.", "conduction_offset_eV": "The film's conduction edge less the substrate's.", "work_of_separation_J_per_m2": "The energy to part the interface into two relaxed slabs, with the film still strained.", "shortest_distance_across_A": "The shortest distance between an atom of the substrate and one of the film.", "interface_dipole_eV": "How far joining raises the film's levels against the substrate's, from where a common vacuum level puts them."}, "search": ["the learned potential PET-MAD, with D3's dispersion, relaxed 32 placings, and has a work of separation of 0.33 J/m² for this one", "ZrO₂ ends, before relaxing and in one cell of its face, in O, Zr at 1.0 Å, O at 2.1 Å, O at 2.6 Å", "TiS₃ ends, before relaxing and in one cell of its face, in S₂, Ti at 1.5 Å, S at 2.4 Å"], "other_endings": [], "bonding": "shortest distance across 3.08 Å (S–O, the film's atom first); contacts within 1.17 times their covalent radii and 0.7 Å of both atoms' shortest: none", "structure": {"cell_A": [[3.596, 3.596, 0.0], [-7.192, 7.192, 0.0], [0.0, 0.0, 57.6]], "symbols": "O Zr O O Zr O O Zr O O Zr O O Zr O O Zr O O Zr O O Zr O O Zr O O Zr O O Zr O O Zr O O Zr O O Zr O O Zr O O Zr O O Zr O O Zr O O Zr O O Zr O O Zr O O Zr O O Zr O O Zr O O Zr O O Zr O O Zr O O Zr O S S Ti S S Ti S S S S Ti S S Ti S S S S Ti S S Ti S S S S Ti S S Ti S S S S Ti S S Ti S S S S Ti S S Ti S S S S Ti S S Ti S S S S Ti S S Ti S S S S Ti S S Ti S S", "substrate_atoms": 84, "positions_from_the_learned_potential_A": [[-1.82, 3.6, 7.04], [-1.81, 5.4, 7.98], [-3.61, 5.4, 8.92], [-1.81, 3.6, 9.65], [-0.02, 7.19, 10.62], [-3.6, 5.4, 11.63], [-1.8, 3.6, 12.23], [-1.8, 5.39, 13.24], [-3.6, 5.39, 14.28], [-1.8, 3.6, 14.8], [-3.6, 3.6, 15.84], [-3.6, 5.39, 16.88], [-1.8, 3.6, 17.4], [-1.8, 5.39, 18.44], [-3.59, 5.42, 19.47], [-1.81, 3.61, 20.08], [-0.0, 7.18, 21.07], [-3.67, 5.38, 22.05], [-1.87, 3.59, 22.8], [-1.83, 5.38, 23.74], [-3.65, 5.4, 24.67], [-1.82, 7.2, 7.04], [-1.81, 9.0, 7.98], [-3.61, 9.0, 8.92], [-1.81, 7.2, 9.65], [-3.61, 7.19, 10.62], [-3.6, 8.99, 11.63], [-1.8, 7.19, 12.23], [-5.39, 5.39, 13.24], [-3.6, 8.99, 14.28], [-1.8, 7.19, 14.8], [-3.6, 7.19, 15.84], [-3.6, 8.99, 16.88], [-1.8, 7.19, 17.4], [-5.39, 5.39, 18.44], [-3.59, 9.03, 19.46], [-1.8, 7.21, 20.07], [-3.6, 7.17, 21.06], [-3.64, 8.98, 22.02], [-1.87, 7.17, 22.8], [-1.83, 8.99, 23.69], [-3.65, 9.02, 24.62], [-5.41, 7.2, 7.04], [1.78, 1.8, 7.98], [-0.02, 1.81, 8.92], [-5.41, 7.2, 9.65], [3.58, 3.6, 10.62], [-0.01, 1.8, 11.63], [-5.4, 7.19, 12.23], [1.8, 1.8, 13.24], [0.0, 1.8, 14.28], [-5.39, 7.19, 14.8], [0.0, 0.0, 15.84], [0.0, 1.8, 16.88], [-5.39, 7.19, 17.4], [1.8, 1.8, 18.44], [-0.0, 1.82, 19.46], [-5.39, 7.22, 20.06], [-3.59, 10.78, 21.05], [-0.05, 1.8, 22.04], [-5.44, 7.19, 22.76], [1.76, 1.8, 23.68], [-0.02, 1.8, 24.65], [1.78, 3.6, 7.04], [1.78, 5.4, 7.98], [-0.02, 5.4, 8.92], [1.78, 3.6, 9.65], [-0.02, 3.6, 10.62], [-0.01, 5.4, 11.63], [1.8, 3.6, 12.23], [-1.8, 1.8, 13.24], [0.0, 5.39, 14.28], [1.8, 3.6, 14.8], [0.0, 3.6, 15.84], [0.0, 5.39, 16.88], [1.8, 3.6, 17.4], [-1.8, 1.8, 18.44], [-0.0, 5.41, 19.47], [1.79, 3.62, 20.06], [0.0, 3.59, 21.06], [-0.06, 5.39, 22.05], [1.75, 3.6, 22.76], [1.77, 5.38, 23.71], [-0.02, 5.38, 24.67], [2.02, 2.11, 50.56], [3.46, 3.54, 50.55], [1.54, 4.02, 49.06], [-0.25, 2.23, 48.18], [2.74, 2.83, 47.3], [0.94, 1.03, 46.42], [-0.99, 1.51, 44.93], [0.46, 2.94, 44.9], [2.83, 2.95, 41.86], [0.7, 0.77, 41.83], [-1.24, 1.25, 40.34], [0.56, 3.05, 39.46], [-0.04, 0.05, 38.57], [1.76, 1.85, 37.69], [-0.17, 2.33, 36.2], [1.28, 3.76, 36.17], [0.06, 0.17, 33.12], [1.52, 1.59, 33.09], [-0.42, 2.07, 31.6], [1.39, 3.87, 30.73], [0.78, 0.87, 29.84], [2.58, 2.68, 28.96], [0.64, 3.12, 27.53], [2.06, 4.57, 27.41], [-0.38, 4.51, 50.56], [1.07, 5.94, 50.55], [-0.86, 6.42, 49.06], [-2.65, 4.63, 48.18], [0.35, 5.22, 47.3], [-1.45, 3.43, 46.42], [-3.38, 3.91, 44.93], [-1.94, 5.33, 44.9], [0.44, 5.34, 41.86], [-1.7, 3.17, 41.83], [-3.64, 3.65, 40.34], [-1.83, 5.45, 39.46], [-2.44, 2.45, 38.57], [-0.63, 4.25, 37.69], [-2.57, 4.73, 36.2], [-1.12, 6.15, 36.17], [-2.34, 2.57, 33.12], [-0.88, 3.99, 33.09], [-2.82, 4.46, 31.6], [-1.02, 6.26, 30.73], [-1.62, 3.27, 29.84], [0.18, 5.07, 28.96], [-1.72, 5.57, 27.42], [-0.28, 7.01, 27.52], [-2.77, 6.9, 50.56], [-1.33, 8.34, 50.55], [-3.25, 8.82, 49.06], [-5.05, 7.02, 48.18], [-2.05, 7.62, 47.3], [-3.85, 5.83, 46.42], [-5.78, 6.3, 44.93], [-4.33, 7.73, 44.9], [-1.96, 7.74, 41.86], [-4.1, 5.57, 41.83], [-6.03, 6.04, 40.34], [-4.23, 7.84, 39.46], [-4.83, 4.85, 38.57], [-3.03, 6.65, 37.69], [-4.96, 7.12, 36.2], [-3.51, 8.55, 36.17], [-4.74, 4.97, 33.12], [-3.28, 6.39, 33.09], [-5.21, 6.86, 31.6], [-3.41, 8.66, 30.74], [-4.01, 5.66, 29.85], [-2.22, 7.46, 28.98], [-4.14, 7.96, 27.49], [-2.67, 9.37, 27.5]], "relaxed_positions_A": [[-1.82, 3.6, 7.04], [-1.81, 5.4, 7.98], [-3.61, 5.4, 8.92], [-1.81, 3.6, 9.65], [-0.02, 7.19, 10.62], [-3.6, 5.4, 11.63], [-1.8, 3.6, 12.23], [-1.8, 5.39, 13.24], [-3.6, 5.39, 14.28], [-1.8, 3.6, 14.8], [-3.6, 3.6, 15.84], [-3.6, 5.39, 16.88], [-1.8, 3.6, 17.4], [-1.8, 5.39, 18.44], [-3.6, 5.39, 19.46], [-1.8, 3.59, 20.06], [-0.0, 7.19, 21.07], [-3.63, 5.39, 22.04], [-1.83, 3.6, 22.79], [-1.82, 5.39, 23.73], [-3.64, 5.41, 24.65], [-1.82, 7.2, 7.04], [-1.81, 9.0, 7.98], [-3.61, 9.0, 8.92], [-1.81, 7.2, 9.65], [-3.61, 7.19, 10.62], [-3.6, 8.99, 11.63], [-1.8, 7.19, 12.23], [-5.39, 5.39, 13.24], [-3.6, 8.99, 14.28], [-1.8, 7.19, 14.8], [-3.6, 7.19, 15.84], [-3.6, 8.99, 16.88], [-1.8, 7.19, 17.4], [-5.39, 5.39, 18.44], [-3.6, 8.99, 19.45], [-1.8, 7.19, 20.06], [-3.6, 7.19, 21.06], [-3.61, 8.99, 22.02], [-1.83, 7.18, 22.78], [-1.82, 9.0, 23.69], [-3.63, 9.01, 24.61], [-5.41, 7.2, 7.04], [1.78, 1.8, 7.98], [-0.02, 1.81, 8.92], [-5.41, 7.2, 9.65], [3.58, 3.6, 10.62], [-0.01, 1.8, 11.63], [-5.4, 7.19, 12.23], [1.8, 1.8, 13.24], [0.0, 1.8, 14.28], [-5.39, 7.19, 14.8], [0.0, 0.0, 15.84], [0.0, 1.8, 16.88], [-5.39, 7.19, 17.4], [1.8, 1.8, 18.44], [-0.0, 1.79, 19.46], [-5.39, 7.19, 20.05], [-3.6, 10.79, 21.05], [-0.02, 1.8, 22.03], [-5.42, 7.19, 22.74], [1.77, 1.8, 23.67], [-0.01, 1.8, 24.63], [1.78, 3.6, 7.04], [1.78, 5.4, 7.98], [-0.02, 5.4, 8.92], [1.78, 3.6, 9.65], [-0.02, 3.6, 10.62], [-0.01, 5.4, 11.63], [1.8, 3.6, 12.23], [-1.8, 1.8, 13.24], [0.0, 5.39, 14.28], [1.8, 3.6, 14.8], [0.0, 3.6, 15.84], [0.0, 5.39, 16.88], [1.8, 3.6, 17.4], [-1.8, 1.8, 18.44], [-0.0, 5.39, 19.46], [1.79, 3.59, 20.05], [0.0, 3.6, 21.06], [-0.03, 5.39, 22.04], [1.78, 3.61, 22.75], [1.78, 5.39, 23.71], [-0.01, 5.38, 24.65], [2.02, 2.11, 50.6], [3.46, 3.54, 50.59], [1.54, 4.02, 49.1], [-0.26, 2.23, 48.22], [2.74, 2.83, 47.34], [0.94, 1.03, 46.46], [-0.99, 1.51, 44.97], [0.46, 2.94, 44.94], [2.83, 2.95, 41.9], [0.69, 0.77, 41.87], [-1.24, 1.25, 40.38], [0.56, 3.05, 39.5], [-0.04, 0.05, 38.61], [1.76, 1.85, 37.73], [-0.17, 2.33, 36.24], [1.28, 3.76, 36.21], [0.05, 0.17, 33.16], [1.51, 1.59, 33.13], [-0.42, 2.07, 31.64], [1.38, 3.88, 30.77], [0.77, 0.87, 29.87], [2.58, 2.67, 29.0], [0.62, 3.13, 27.56], [2.07, 4.56, 27.43], [-0.38, 4.51, 50.6], [1.06, 5.94, 50.59], [-0.86, 6.42, 49.1], [-2.66, 4.63, 48.22], [0.34, 5.22, 47.34], [-1.46, 3.43, 46.46], [-3.39, 3.91, 44.97], [-1.94, 5.33, 44.94], [0.43, 5.34, 41.9], [-1.71, 3.17, 41.87], [-3.64, 3.64, 40.38], [-1.84, 5.45, 39.5], [-2.44, 2.45, 38.61], [-0.64, 4.25, 37.73], [-2.57, 4.73, 36.24], [-1.12, 6.15, 36.21], [-2.35, 2.57, 33.16], [-0.89, 3.99, 33.13], [-2.82, 4.46, 31.64], [-1.03, 6.26, 30.77], [-1.62, 3.27, 29.87], [0.18, 5.07, 29.0], [-1.73, 5.57, 27.46], [-0.28, 7.0, 27.54], [-2.78, 6.9, 50.6], [-1.34, 8.34, 50.59], [-3.26, 8.82, 49.1], [-5.05, 7.02, 48.22], [-2.06, 7.62, 47.34], [-3.85, 5.83, 46.46], [-5.79, 6.3, 44.97], [-4.34, 7.73, 44.94], [-1.97, 7.74, 41.9], [-4.1, 5.57, 41.87], [-6.04, 6.04, 40.38], [-4.23, 7.84, 39.5], [-4.84, 4.84, 38.61], [-3.04, 6.65, 37.73], [-4.97, 7.12, 36.24], [-3.52, 8.55, 36.21], [-4.74, 4.97, 33.16], [-3.28, 6.38, 33.13], [-5.22, 6.86, 31.64], [-3.42, 8.66, 30.77], [-4.02, 5.67, 29.88], [-2.22, 7.46, 29.01], [-4.15, 7.96, 27.51], [-2.68, 9.37, 27.52]], "largest_force_eV_per_A": 0.072}, "run_times": ["structure search with the learned potential PET-MAD and D3 (156 atoms): 251 s on 16 vCPUs (AMD EPYC).", "r²SCAN+rVV10 potentials and edges of a bulk crystal in our DFT code, 2 runs (6 to 8 atoms): 4 s each on 16 vCPUs (AMD EPYC).", "HSE06 band edges of a bulk crystal in our DFT code, 2 runs (6 to 8 atoms): 6 s each on 16 vCPUs (AMD EPYC).", "r²SCAN+rVV10 relaxation of a slab in our DFT code, 3 runs (72 to 156 atoms): 56 to 245 s each on 16 vCPUs (AMD EPYC, Intel Xeon).", "r²SCAN+rVV10 single point of a slab in our DFT code, 3 runs (72 to 156 atoms): 28 to 96 s each on 16 vCPUs (AMD EPYC, Intel Xeon)."]}